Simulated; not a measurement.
{"material": "F-43m GaSb(110) on I-42d AgAlTe₂(110)", "family": "junctions of semiconductors and insulators", "design": {"substrate": "AgAlTe2", "film": "GaSb", "fit": 1}, "method": "One abrupt interface between two stoichiometric slabs in vacuum, at 0 K, with the film strained to the substrate. Indices are on the axes of each space group's standard setting. Each crystal was relaxed beforehand in r²SCAN+rVV10 in VASP. The learned potential PET-MAD ranked its faces and endings, and with D3 chose the arrangement, and but for magnetic metals and some other magnets set the film's thinning and inner displacements and each slab's far face, which DFT holds as they are. r²SCAN+rVV10 in our DFT code (PAW, 480 eV, dipole correction) relaxed up to 6 Å on each side of the interface, and the same atoms of each slab alone, for up to three pairs of endings. The values are those of the pair with the highest work of separation less the cost of its two cuts, which is the potential's less what the bare slabs gain in DFT. Band edges are those of the unstrained bulk crystals in HSE06, plus any spin–orbit shift from r²SCAN in VASP, lined up by the atoms' potentials in each slab's middle, and followed to the interface along any field there.", "check_against_measurements": {"summary": "The valence offsets were compared with published measurements on 103 pairs, whatever face was measured, and the conduction offsets on 40, many of them derived from measured gaps. They were 0.91 and 0.93 eV off (root mean square). Half of the valence offsets were within 0.38 eV, but 19 missed by over 1 eV, and the worst by 3.9 eV. Sorted afterwards, those with a face that is said to be made neutral by a partly filled plane, or with a warning of a field, did no better than predicting no change, and those with a gap of over 6 eV were about 1.2 eV off. The work and the dipole are unchecked. About a fifth of the library was added after this comparison: most of its magnets, ordered alloys and semimetals, every crystal of over 24 atoms, and those with Pr, Nd or a noble gas.", "properties": {"valence offset": {"bar": "missed, with a mean error in a change of 0.92 eV, against a bar of 0.35 and 1.76 for predicting no change", "least_change_taken_as_resolved": "0.95 eV"}, "conduction offset": {"bar": "missed, with a mean error in a change of 0.70 eV, against a bar of 0.35 and 1.42 for predicting no change", "least_change_taken_as_resolved": "0.95 eV"}}}, "known_limit": "Our DFT code often warns that a k-mesh, which is shifted off Γ, lacks the crystal's symmetry. For 107 bulk crystals with that warning, the HSE06 gaps were within 0.1 eV of VASP's. Its effect on the slabs is untested.", "warnings": ["Nothing tests whether the two crystals would react, or whether this interface could be grown. Other faces, endings or oxygen contents can give very different values."], "substrate": {"formula": "AgAlTe2", "space_group": "I-42d", "lattice_lengths_A": [6.338, 6.338, 12.03], "face": "(110)", "cells_in_the_ending": 1, "outer_planes_before_relaxing": "AgAlTe₂, AgAlTe₂ at 2.3 Å", "hse06_gap_eV": 1.96, "r2scan_rvv10_gap_without_spin_orbit_coupling_eV": 1.71, "spin_orbit_coupling_included": true, "bare_ionisation_energy_eV": 5.51, "bare_electron_affinity_eV": 3.55}, "film": {"formula": "GaSb", "space_group": "F-43m", "lattice_lengths_A": [6.11, 6.11, 6.11], "face": "(110)", "cells_in_the_ending": 1, "outer_planes_before_relaxing": "GaSb, GaSb at 2.2 Å", "note": "The lattice lengths are the unstrained crystal's, and the bare levels the strained film's.", "hse06_gap_eV": 0.61, "r2scan_rvv10_gap_without_spin_orbit_coupling_eV": 0.49, "spin_orbit_coupling_included": true, "bare_ionisation_energy_eV": 4.59, "bare_electron_affinity_eV": 3.98}, "fit": "2 cells of GaSb(110) on 1 of AgAlTe₂(110), with [1-1-2] along [1-11], in 53.9 Å² and 80 atoms; the film is strained by +3.7% and −1.6% in the plane and +0.1% along its normal", "values": {"valence_offset_eV": 0.87, "conduction_offset_eV": -0.48, "work_of_separation_J_per_m2": 1.02, "shortest_distance_across_A": 2.65, "interface_dipole_eV": -0.06, "alignment": "straddling (type I), with the lower conduction edge in GaSb and the higher valence edge in GaSb"}, "standard_errors": {}, "definitions": {"valence_offset_eV": "The film's valence edge less the substrate's.", "conduction_offset_eV": "The film's conduction edge less the substrate's.", "work_of_separation_J_per_m2": "The energy to part the interface into two relaxed slabs, with the film still strained.", "shortest_distance_across_A": "The shortest distance between an atom of the substrate and one of the film.", "interface_dipole_eV": "How far joining raises the film's levels against the substrate's, from where a common vacuum level puts them."}, "search": ["the learned potential PET-MAD, with D3's dispersion, relaxed 32 placings, and has a work of separation of 1.01 J/m² for this one", "AgAlTe₂ ends, before relaxing and in one cell of its face, in AgAlTe₂, AgAlTe₂ at 2.3 Å", "GaSb ends, before relaxing and in one cell of its face, in GaSb, GaSb at 2.2 Å"], "other_endings": [], "bonding": "shortest distance across 2.65 Å (Ga–Te, the film's atom first); contacts within 1.17 times their covalent radii and 0.7 Å of both atoms' shortest: Ga–Te 3.7 per nm² at 2.65–2.77 Å, Sb–Al 1.9 per nm² at 2.66 Å, Sb–Ag 1.9 per nm² at 2.67 Å", "structure": {"cell_A": [[7.501, 0.0, 0.0], [-2.146, 7.187, 0.0], [0.0, 0.0, 56.0]], "symbols": "Te Ag Al Te Te Ag Al Te Te Ag Al Te Te Ag Al Te Te Ag Al Te Te Ag Al Te Te Ag Al Te Te Ag Al Te Te Ag Al Te Ga Sb Ga Sb Ga Sb Ga Sb Ga Sb Ga Sb Ga Sb Ga Sb Ga Sb Ga Sb Ga Sb Ga Sb Ga Sb Ga Sb Ga Sb Ga Sb Ga Sb Ga Sb Ga Sb Ga Sb Ga Sb Ga Sb", "substrate_atoms": 36, "positions_from_the_learned_potential_A": [[0.2, 2.84, 6.72], [7.16, 0.5, 7.99], [2.14, 3.8, 7.98], [2.62, 6.29, 7.36], [3.98, 2.7, 9.45], [-0.66, 3.46, 9.27], [3.73, 0.08, 9.54], [-0.85, 6.29, 9.69], [2.86, 6.36, 11.68], [2.68, 3.59, 11.77], [0.0, 0.0, 11.77], [0.08, 2.62, 11.86], [-0.99, 6.22, 13.92], [3.75, -0.0, 14.01], [-1.07, 3.59, 14.01], [3.94, 2.77, 14.1], [0.19, 2.77, 16.16], [0.0, 0.0, 16.25], [2.68, 3.59, 16.25], [2.76, 6.22, 16.34], [3.83, 2.62, 18.4], [-1.07, 3.59, 18.49], [3.75, -0.0, 18.49], [-0.89, 6.36, 18.58], [2.86, 6.35, 20.63], [2.66, 3.58, 20.73], [5.34, 7.18, 20.71], [0.06, 2.61, 20.87], [-0.99, 6.21, 22.84], [1.6, 7.18, 22.95], [6.38, 3.6, 22.99], [3.9, 2.76, 23.09], [0.18, 2.74, 25.17], [5.36, 7.13, 25.17], [2.73, 3.62, 25.29], [2.75, 6.22, 25.27], [6.14, 3.74, 48.54], [-1.02, 6.28, 49.28], [-2.04, 7.06, 46.95], [2.93, 6.15, 46.84], [1.68, 7.08, 44.69], [-0.85, 6.17, 44.72], [-2.06, 7.07, 42.54], [0.24, 2.56, 42.54], [1.69, 7.07, 40.38], [-0.83, 6.16, 40.38], [-2.06, 7.07, 38.22], [0.24, 2.56, 38.22], [1.69, 7.07, 36.06], [-0.83, 6.16, 36.06], [-2.06, 7.07, 33.9], [0.24, 2.56, 33.89], [1.69, 7.07, 31.74], [-0.83, 6.16, 31.75], [-2.04, 7.05, 29.58], [0.25, 2.55, 29.56], [1.6, 7.05, 27.51], [-0.9, 6.24, 27.38], [3.46, 0.15, 48.54], [3.81, 2.69, 49.28], [2.78, 3.47, 46.95], [0.25, 2.55, 46.84], [-1.0, 3.49, 44.69], [3.97, 2.58, 44.72], [2.76, 3.48, 42.54], [2.92, 6.16, 42.54], [-0.99, 3.48, 40.38], [3.99, 2.56, 40.38], [2.76, 3.48, 38.22], [2.92, 6.16, 38.22], [-0.99, 3.48, 36.06], [3.99, 2.56, 36.06], [2.76, 3.48, 33.9], [2.92, 6.16, 33.89], [-0.98, 3.48, 31.72], [3.99, 2.56, 31.73], [2.76, 3.49, 29.57], [2.94, 6.16, 29.6], [-1.04, 3.61, 27.49], [3.97, 2.56, 27.4]], "relaxed_positions_A": [[0.2, 2.84, 6.72], [7.16, 0.5, 7.99], [2.14, 3.8, 7.98], [2.62, 6.29, 7.36], [3.98, 2.7, 9.45], [-0.66, 3.46, 9.27], [3.73, 0.08, 9.54], [-0.85, 6.29, 9.69], [2.86, 6.36, 11.68], [2.68, 3.59, 11.77], [0.0, 0.0, 11.77], [0.08, 2.62, 11.86], [-0.99, 6.22, 13.92], [3.75, 0.0, 14.01], [-1.07, 3.59, 14.01], [3.94, 2.77, 14.1], [0.19, 2.77, 16.16], [0.0, 0.0, 16.25], [2.68, 3.59, 16.25], [2.76, 6.22, 16.34], [3.83, 2.62, 18.4], [-1.07, 3.59, 18.49], [3.75, 0.0, 18.49], [-0.89, 6.36, 18.58], [2.85, 6.35, 20.62], [2.67, 3.57, 20.74], [5.34, 7.18, 20.71], [0.05, 2.62, 20.87], [-1.0, 6.22, 22.83], [1.61, 7.16, 22.96], [6.37, 3.6, 23.0], [3.89, 2.75, 23.1], [0.18, 2.75, 25.17], [5.37, 7.14, 25.18], [2.74, 3.63, 25.3], [2.75, 6.23, 25.28], [6.15, 3.74, 48.53], [-1.01, 6.28, 49.27], [-2.04, 7.06, 46.94], [2.94, 6.15, 46.83], [1.68, 7.08, 44.68], [-0.84, 6.17, 44.71], [-2.06, 7.07, 42.53], [0.25, 2.56, 42.53], [1.7, 7.07, 40.37], [-0.83, 6.16, 40.37], [-2.06, 7.07, 38.21], [0.25, 2.56, 38.21], [1.7, 7.07, 36.05], [-0.83, 6.16, 36.05], [-2.06, 7.07, 33.89], [0.25, 2.56, 33.88], [1.69, 7.07, 31.74], [-0.82, 6.16, 31.75], [-2.02, 7.04, 29.59], [0.25, 2.54, 29.56], [1.6, 7.04, 27.53], [-0.9, 6.24, 27.38], [3.47, 0.15, 48.53], [3.81, 2.69, 49.27], [2.79, 3.47, 46.94], [0.26, 2.55, 46.83], [-0.99, 3.49, 44.68], [3.98, 2.58, 44.71], [2.77, 3.48, 42.53], [2.92, 6.16, 42.53], [-0.98, 3.48, 40.37], [4.0, 2.56, 40.37], [2.77, 3.48, 38.21], [2.92, 6.16, 38.21], [-0.98, 3.48, 36.05], [4.0, 2.56, 36.05], [2.77, 3.48, 33.89], [2.92, 6.16, 33.88], [-0.98, 3.48, 31.72], [3.99, 2.56, 31.73], [2.77, 3.49, 29.58], [2.95, 6.16, 29.6], [-1.04, 3.61, 27.51], [3.97, 2.55, 27.4]], "largest_force_eV_per_A": 0.012}, "run_times": ["structure search with the learned potential PET-MAD and D3 (80 atoms): 115 s on 16 vCPUs (AMD EPYC).", "r²SCAN+rVV10 potentials and edges of a bulk crystal in our DFT code, 2 runs (2 to 8 atoms): 4 to 5 s each on 16 vCPUs (AMD EPYC).", "HSE06 band edges of a bulk crystal in our DFT code, 2 runs (2 to 8 atoms): 8 to 17 s each on 16 vCPUs (AMD EPYC).", "r²SCAN+rVV10 relaxation of a slab in our DFT code, 3 runs (36 to 80 atoms): 22 to 71 s each on 16 vCPUs (AMD EPYC).", "r²SCAN+rVV10 single point of a slab in our DFT code, 3 runs (36 to 80 atoms): 36 to 134 s each on 16 vCPUs (AMD EPYC, Intel Xeon)."]}